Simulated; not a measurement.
{"formula": "LiBaGdO3", "space_group": "Cmcm", "property": "band gap", "method": {"name": "HSE06, without phonons or spin–orbit coupling", "program": "dft", "known_error": "In our tests on crystals other than halides to which it gave 4 to 6 eV, HSE06 missed 14 measured band gaps by 0.4 eV on average, nearly always too narrow, and 28 edges of absorption by as much, either way."}, "notes": ["Whether the gap is direct is judged in the zone of the magnetic cell, which is twice as large as the crystal's primitive cell and folds its bands.", "HSE06 with spin–orbit coupling isn't set up here for magnets.", "The remaining notes are on the crystal's structure and ground state.", "r²SCAN can choose the wrong magnetic order, or give one to a crystal that really has none."], "values": {"band_gap_eV": 4.41, "gap_type": "indirect", "least_direct_gap_eV": 4.54, "band_gap_with_spin_orbit_eV": null}, "structure": {"cell": {"a": 3.531, "b": 11.575, "c": 8.844}, "sites": [["Li", "4c", 0, 0.4687, 0.25], ["Ba", "4c", 0, 0.7422, 0.25], ["Gd", "4a", 0, 0, 0], ["O", "4c", 0, 0.0587, 0.25], ["O", "8f", 0, 0.3795, 0.0708]], "relaxed_in": "r²SCAN", "starting_structure": "a guess, made by putting other elements into another crystal's structure, and relaxing or resizing it with learned potentials"}, "ground_state": {"method": "r²SCAN", "program": "dft", "energy_above_hull_meV_per_atom": 0, "band_gap_eV": 3.38, "magnetic_order": "antiferromagnetic"}, "run_times": {"this_property": ["HSE06 single point with band energies (24 atoms, 20 k-points, bands at 7 k-points, spin-polarised): 32 s on 16 vCPUs (AMD EPYC)."]}}